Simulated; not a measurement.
{"formula": "VMo15", "space_group": "Cmmm", "property": "orbital make-up of the electronic states", "method": {"name": "r²SCAN, with Löwdin's projections of the states", "program": "our DFT code", "known_error": "In our tests on 61 crystals, our DFT code and VASP agreed within 0.05 eV on a centre and 1 point on a share nine times in ten, but another choice of orbitals often changes a share by 10 to 60% of itself, and typically moves a centre by 0.1 eV, or by 0.3 for an early metal's d and 0.7 for a metal's p."}, "notes": ["Our DFT code projects the states on free atoms' orbitals, made orthogonal by Löwdin's method, and our own script averages over energy, so counts and shares are approximate.", "A shell's centre is the mean energy of the middle 80% of its filled states, over all its element's atoms, and its marks are the means around their 10% and 90% points. Its count includes its share of the bonds, so a formally empty shell has one too.", "Energies are from the Fermi level, and states are counted down to −17 eV. A shell may have gaps between its marks, so its centre is a mean and needn't be a level. Weight in a distant band can pull a mark far out, and the centre too.", "Densities of states are of both spins, and are converged to about 5%, except beside narrow peaks and in dips. Those at the Fermi level are averaged over about 0.1 eV, so beside a steep edge they take in its tail.", "The rest of the states lies in shells that aren't named, such as most elements' outer s, or in no orbital, as between the atoms. Most metals' empty p shells aren't projected on, so their neighbours' counts and shares take in part of that weight."], "structure": {"cell": {"a": 6.281, "b": 8.883, "c": 8.881}, "sites": [["V", "2a", 0, 0, 0], ["Mo", "2b", 0.5, 0, 0], ["Mo", "2c", 0.5, 0, 0.5], ["Mo", "2d", 0, 0, 0.5], ["Mo", "4e", 0.25, 0.25, 0], ["Mo", "4f", 0.25, 0.25, 0.5], ["Mo", "8n", 0, 0.249, 0.2485], ["Mo", "8o", 0.2488, 0, 0.2483]], "relaxed_in": "r²SCAN", "starting_structure": "a guess, made by putting other elements into another crystal's structure, and relaxing or resizing it with learned potentials"}, "values": {"filled_shells": {"V 3d": {"electrons_per_atom": 3.8, "centre_eV": -1.94, "lower_mark_eV": -3.9, "upper_mark_eV": -0.6}, "Mo 4d": {"electrons_per_atom": 5.2, "centre_eV": -2.89, "lower_mark_eV": -4.7, "upper_mark_eV": -1.1}}, "states_at_the_fermi_level_per_eV_per_atom": 0.5, "mean_states_per_eV_per_atom_in_ranges_from_the_fermi_level": {"−1.5 to 0 eV": 0.7, "−0.3 to 0 eV": 0.58, "0 to 0.3 eV": 0.51, "0 to 1.5 eV": 0.91}, "shares_at_the_fermi_level_percent": {"Mo 4d": 79, "V 3d": 8, "the rest": 13}, "states_at_the_fermi_level_per_eV_per_atom_of_its_element": {"V 3d": 0.61, "Mo 4d": 0.42}}, "ground_state": {"method": "r²SCAN", "program": "our DFT code", "energy_above_hull_meV_per_atom": 0, "magnetic_order": "none"}, "notes_on_the_results": {"notes": ["Within 1.5 eV of the Fermi level the density of states, per eV and atom and averaged over about 0.1 eV, is highest (1.37) at the lower end of that range. Within 1.5 eV of the Fermi level it is lowest (0.41) at −0.45 eV."]}, "run_times": {"this_property": ["Our DFT code, r²SCAN single point with density of states (16 atoms, 196 k-points, 1,352-point k-mesh for the density of states): 56 s on 16 vCPUs (AMD EPYC)."]}}